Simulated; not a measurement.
{"material": "R3c Ag₃AsS₃(11-20) on R-3m KErS₂(0001)", "family": "junctions of semiconductors and insulators", "design": {"substrate": "KErS2", "film": "Ag3AsS3", "fit": 1}, "method": "One abrupt interface between two stoichiometric slabs in vacuum, at 0 K, with the film strained to the substrate. Indices are on the axes of each space group's standard setting. Each crystal was relaxed beforehand in r²SCAN+rVV10 in VASP. The learned potential PET-MAD ranked its faces and endings, and with D3 chose the arrangement, and but for magnetic metals and some other magnets set the film's thinning and inner displacements and each slab's far face, which DFT holds as they are. r²SCAN+rVV10 in our DFT code (PAW, 480 eV, dipole correction) relaxed up to 6 Å on each side of the interface, and the same atoms of each slab alone, for up to three pairs of endings. The values are those of the pair with the highest work of separation less the cost of its two cuts, which is the potential's less what the bare slabs gain in DFT. Band edges are those of the unstrained bulk crystals in HSE06, plus any spin–orbit shift from r²SCAN in VASP, lined up by the atoms' potentials in each slab's middle, and followed to the interface along any field there.", "check_against_measurements": {"summary": "The valence offsets were compared with published measurements on 103 pairs, whatever face was measured, and the conduction offsets on 40, many of them derived from measured gaps. They were 0.91 and 0.93 eV off (root mean square). Half of the valence offsets were within 0.38 eV, but 19 missed by over 1 eV, and the worst by 3.9 eV. Sorted afterwards, those with a face that is said to be made neutral by a partly filled plane, or with a warning of a field, did no better than predicting no change, and those with a gap of over 6 eV were about 1.2 eV off. The work and the dipole are unchecked. About a fifth of the library was added after this comparison: most of its magnets, ordered alloys and semimetals, every crystal of over 24 atoms, and those with Pr, Nd or a noble gas.", "properties": {"valence offset": {"bar": "missed, with a mean error in a change of 0.92 eV, against a bar of 0.35 and 1.76 for predicting no change", "least_change_taken_as_resolved": "0.95 eV"}, "conduction offset": {"bar": "missed, with a mean error in a change of 0.70 eV, against a bar of 0.35 and 1.42 for predicting no change", "least_change_taken_as_resolved": "0.95 eV"}}}, "known_limit": "Where our DFT code holds a lanthanide's 4f shell in the core, it uses pslibrary's PAW files with an added f projector. That projector was set by agreement with VASP, so a repeat in VASP isn't wholly independent.", "warnings": ["The 4f electrons of Er are held in the core, as for a trivalent atom, by pslibrary's PAW files with an added f projector that was set by agreement with VASP.", "Nothing tests how far the two crystals would react in time, or whether this interface could be grown. Other faces, endings or oxygen contents can give very different values."], "caution": "Some of these results are doubtful; see the notes after them.", "substrate": {"formula": "KErS2", "space_group": "R-3m", "lattice_lengths_A": [3.98, 3.98, 21.797], "face": "(0001)", "cells_in_the_ending": 2, "outer_planes_before_relaxing": "K, S₂ at 2.2 Å", "on_the_relaxed_bare_face": "each element's outermost atom lies at a depth of 0.0 Å for K, 1.8 Å for S and 3.3 Å for Er", "hse06_gap_eV": 3.2, "r2scan_rvv10_gap_without_spin_orbit_coupling_eV": 2.67, "spin_orbit_coupling_included": true, "bare_ionisation_energy_eV": 2.26, "bare_electron_affinity_eV": -0.94}, "film": {"formula": "Ag3AsS3", "space_group": "R3c", "lattice_lengths_A": [10.714, 10.714, 8.835], "face": "(11-20)", "cells_in_the_ending": 1, "outer_planes_before_relaxing": "Ag, AgS₂ at 0.7 Å, Ag at 1.4 Å, As₂S₂ at 2.5 Å", "on_the_relaxed_bare_face": "each element's outermost atom lies at a depth of 0.0 Å for S, 0.6 Å for Ag and 1.8 Å for As", "note": "The lattice lengths are the unstrained crystal's, and the bare levels the strained film's.", "hse06_gap_eV": 1.78, "r2scan_rvv10_gap_without_spin_orbit_coupling_eV": 1.21, "spin_orbit_coupling_included": true, "bare_ionisation_energy_eV": 5.53, "bare_electron_affinity_eV": 3.75}, "fit": "2 cells of Ag₃AsS₃(11-20) on 8 of KErS₂(0001), with [1-10-1] along [1-100], in 109.7 Å² and 236 atoms; the film is strained by +2.6% and −2.2% in the plane and −0.2% along its normal", "values": {"valence_offset_eV": -0.8, "conduction_offset_eV": -2.22, "work_of_separation_J_per_m2": 0.58, "shortest_distance_across_A": 2.52, "interface_dipole_eV": 2.47, "alignment": "staggered (type II), with the lower conduction edge in Ag₃AsS₃ and the higher valence edge in KErS₂"}, "standard_errors": {}, "definitions": {"valence_offset_eV": "The film's valence edge less the substrate's.", "conduction_offset_eV": "The film's conduction edge less the substrate's.", "work_of_separation_J_per_m2": "The energy to part the interface into two relaxed slabs, with the film still strained.", "shortest_distance_across_A": "The shortest distance between an atom of the substrate and one of the film.", "interface_dipole_eV": "How far joining raises the film's levels against the substrate's, from where a common vacuum level puts them."}, "search": ["the learned potential PET-MAD, with D3's dispersion, relaxed 32 placings, and has a work of separation of 0.50 J/m² for this one", "KErS₂(0001) is made neutral by a partly filled outer plane, and ends, before relaxing and in 2 cells of its face, in K, S₂ at 2.2 Å", "Ag₃AsS₃ ends, before relaxing and in one cell of its face, in Ag, AgS₂ at 0.7 Å, Ag at 1.4 Å, As₂S₂ at 2.5 Å", "the potential has no spin, and was given Y in place of Er"], "other_endings": [], "bonding": "shortest distance across 2.52 Å (Ag–S, the film's atom first); contacts within 1.17 times their covalent radii and 0.7 Å of both atoms' shortest: Ag–S 2.7 per nm² at 2.52–2.57 Å, S–K 5.5 per nm² at 3.08–3.42 Å, Ag–K 3.6 per nm² at 3.39–3.94 Å", "structure": {"cell_A": [[-5.969, -3.446, 0.0], [7.959, -13.786, 0.0], [0.0, 0.0, 64.0]], "symbols": "K S S Er Er S S K K S S Er Er S S K K S S Er Er S S K K S S Er Er S S K K S S Er Er S S K K S S Er Er S S K K S S Er Er S S K K S S Er Er S S K K S S Er Er S S K K S S Er Er S S K K S S Er Er S S K K S S Er Er S S K Ag Ag S S Ag S As As S Ag S S Ag Ag Ag Ag S S Ag S As As S Ag S S Ag Ag Ag Ag S S Ag S As As S Ag S S Ag Ag Ag Ag S S Ag S As As S Ag S S Ag Ag Ag Ag S S Ag S As As S Ag S S Ag Ag Ag Ag S S Ag S As As S Ag S S Ag Ag Ag Ag S S Ag S As As S Ag S S Ag Ag Ag Ag S S Ag S As As S Ag S S Ag Ag Ag Ag S S Ag S As As S Ag S S Ag Ag Ag Ag S S Ag S As As S Ag S S Ag Ag", "substrate_atoms": 96, "positions_from_the_learned_potential_A": [[1.97, -10.35, 7.54], [0.0, -11.49, 9.43], [3.98, -11.49, 9.4], [3.99, -9.18, 10.89], [1.97, -12.65, 10.93], [2.0, -10.33, 12.42], [5.96, -10.35, 12.42], [3.98, -11.49, 14.56], [0.0, -11.49, 14.56], [1.99, -12.64, 16.72], [3.98, -9.19, 16.72], [0.0, -13.79, 18.19], [1.99, -10.34, 18.19], [3.98, -11.49, 19.66], [0.0, -11.49, 19.66], [3.98, -9.19, 21.82], [1.99, -12.64, 21.82], [1.98, -10.33, 23.89], [0.03, -13.76, 23.89], [0.01, -11.49, 25.47], [4.0, -11.47, 25.41], [4.0, -9.17, 26.84], [2.03, -12.6, 26.94], [2.09, -10.08, 28.86], [-0.02, -6.91, 7.54], [-1.99, -8.04, 9.43], [1.99, -8.04, 9.4], [2.0, -5.74, 10.89], [-0.02, -9.2, 10.93], [0.01, -6.88, 12.42], [3.97, -6.9, 12.42], [1.99, -8.04, 14.56], [-1.99, -8.04, 14.56], [0.0, -9.19, 16.72], [1.99, -5.74, 16.72], [-1.99, -10.34, 18.19], [0.0, -6.89, 18.19], [1.99, -8.04, 19.66], [-1.99, -8.04, 19.66], [1.99, -5.74, 21.82], [0.0, -9.19, 21.82], [-0.03, -6.89, 23.91], [-1.98, -10.32, 23.9], [-2.03, -8.07, 25.48], [1.99, -8.02, 25.42], [1.94, -5.76, 26.95], [-0.01, -9.17, 26.91], [-0.2, -6.99, 29.01], [-2.01, -3.46, 7.54], [-3.98, -4.59, 9.43], [-0.0, -4.6, 9.4], [0.01, -2.29, 10.89], [-2.01, -5.75, 10.93], [-1.98, -3.44, 12.42], [1.98, -3.45, 12.42], [0.0, -4.6, 14.56], [-3.98, -4.6, 14.56], [-1.99, -5.74, 16.72], [0.0, -2.3, 16.72], [-3.98, -6.89, 18.19], [-1.99, -3.45, 18.19], [0.0, -4.6, 19.66], [-3.98, -4.6, 19.66], [0.0, -2.3, 21.82], [-1.99, -5.74, 21.82], [-2.01, -3.47, 23.92], [1.97, -3.45, 23.92], [-4.02, -4.62, 25.48], [-0.01, -4.6, 25.47], [-0.05, -2.31, 26.99], [-2.01, -5.76, 26.91], [-2.25, -3.6, 28.97], [3.96, -13.8, 7.54], [1.99, -14.93, 9.43], [5.97, -14.94, 9.4], [5.98, -12.63, 10.89], [3.96, -16.09, 10.93], [3.99, -13.78, 12.42], [7.95, -13.79, 12.42], [5.97, -14.93, 14.56], [1.99, -14.93, 14.56], [3.98, -16.08, 16.72], [5.97, -12.64, 16.72], [1.99, -17.23, 18.19], [3.98, -13.79, 18.19], [5.97, -14.93, 19.66], [1.99, -14.93, 19.66], [5.97, -12.64, 21.82], [3.98, -16.08, 21.82], [3.98, -13.79, 23.89], [-5.95, -3.45, 23.9], [1.99, -14.92, 25.46], [-1.97, -1.15, 25.42], [5.99, -12.62, 26.84], [-3.98, -2.3, 26.88], [4.2, -13.8, 28.81], [-5.11, -4.55, 55.89], [1.71, -15.8, 55.68], [-3.77, -6.71, 56.01], [-4.01, -2.38, 56.46], [1.56, -13.18, 54.7], [-1.17, -2.08, 54.56], [-2.86, -5.53, 54.34], [4.64, -15.0, 54.65], [6.18, -11.66, 53.98], [0.06, -0.41, 53.18], [-3.89, -6.61, 52.61], [3.88, -16.04, 52.72], [-0.99, -3.24, 52.4], [2.09, -14.54, 51.89], [4.88, -12.98, 51.38], [-3.65, -5.03, 50.81], [6.86, -14.27, 50.76], [-0.81, -4.87, 50.62], [-2.81, -2.05, 50.0], [3.28, -13.17, 49.09], [1.68, -16.56, 48.96], [0.19, -3.64, 48.97], [-4.18, -3.7, 48.84], [4.65, -11.53, 47.93], [6.65, -14.34, 47.32], [-0.6, -4.79, 47.17], [3.81, -14.51, 47.12], [-2.58, -3.5, 46.56], [0.41, -1.77, 46.03], [6.8, -12.78, 45.47], [-3.58, -6.51, 45.42], [3.67, -16.07, 45.27], [1.67, -13.25, 44.66], [-1.19, -1.97, 43.74], [-2.8, -5.36, 43.61], [4.66, -14.84, 43.63], [6.27, -11.45, 43.5], [0.17, -0.33, 42.58], [-3.8, -6.59, 41.97], [3.88, -15.99, 41.82], [-0.67, -3.31, 41.77], [1.9, -14.7, 41.21], [4.88, -12.98, 40.69], [-3.65, -5.03, 40.12], [6.86, -14.27, 40.07], [-0.81, -4.87, 39.92], [-2.81, -2.05, 39.31], [3.28, -13.17, 38.4], [1.68, -16.56, 38.27], [0.19, -3.64, 38.28], [-4.18, -3.7, 38.15], [4.65, -11.53, 37.24], [6.65, -14.34, 36.63], [-0.6, -4.79, 36.48], [3.81, -14.51, 36.43], [-2.67, -3.58, 35.89], [0.5, -1.69, 35.3], [6.45, -12.76, 34.85], [-3.51, -6.45, 34.46], [3.76, -16.02, 34.51], [1.67, -13.44, 34.25], [-1.1, -2.21, 32.85], [-2.71, -5.36, 32.6], [4.84, -14.92, 32.82], [6.28, -11.54, 32.76], [-5.68, -3.62, 32.68], [-3.28, -6.51, 30.7], [3.77, -16.03, 31.15], [0.39, -2.43, 30.96], [2.25, -14.05, 31.5], [1.85, -9.72, 55.89], [0.72, -7.18, 55.68], [3.2, -11.88, 56.01], [2.95, -7.55, 56.46], [0.57, -4.56, 54.7], [-0.18, -10.7, 54.56], [4.11, -10.7, 54.34], [3.65, -6.38, 54.65], [-0.79, -6.49, 53.98], [1.05, -9.02, 53.18], [3.07, -11.78, 52.61], [2.88, -7.43, 52.72], [0.0, -11.85, 52.4], [1.1, -5.93, 51.89], [-2.08, -7.81, 51.38], [3.31, -10.2, 50.81], [-0.1, -9.1, 50.76], [0.19, -13.48, 50.62], [4.15, -7.22, 50.0], [2.29, -4.56, 49.09], [0.69, -7.94, 48.96], [1.18, -12.25, 48.97], [2.79, -8.87, 48.84], [-2.31, -6.36, 47.93], [-0.31, -9.18, 47.32], [0.4, -13.4, 47.17], [2.82, -5.89, 47.12], [4.39, -8.67, 46.56], [1.4, -10.39, 46.03], [-0.17, -7.61, 45.47], [3.38, -11.68, 45.42], [2.67, -7.45, 45.27], [0.67, -4.64, 44.66], [-0.2, -10.59, 43.74], [4.17, -10.53, 43.61], [-2.3, -9.67, 43.63], [-0.7, -6.28, 43.5], [1.17, -8.94, 42.58], [3.17, -11.76, 41.97], [2.88, -7.37, 41.82], [0.33, -11.92, 41.77], [0.91, -6.08, 41.21], [-2.08, -7.81, 40.69], [3.31, -10.2, 40.12], [-0.1, -9.1, 40.07], [0.19, -13.48, 39.92], [4.15, -7.22, 39.31], [2.29, -4.56, 38.4], [0.69, -7.94, 38.27], [1.18, -12.25, 38.28], [2.79, -8.87, 38.15], [-2.31, -6.36, 37.24], [-0.31, -9.18, 36.63], [0.4, -13.4, 36.48], [2.82, -5.89, 36.43], [4.34, -8.63, 35.89], [1.62, -10.22, 35.46], [-0.63, -7.5, 34.86], [3.4, -11.69, 34.61], [2.48, -7.46, 34.62], [0.68, -4.69, 34.19], [-0.42, -10.68, 33.35], [4.16, -10.6, 32.77], [3.47, -6.36, 32.9], [-0.58, -6.24, 32.65], [0.94, -8.81, 32.52], [3.38, -11.84, 31.03], [2.54, -7.51, 31.18], [1.13, -11.56, 31.84], [1.41, -5.08, 31.4]], "relaxed_positions_A": [[1.97, -10.35, 7.54], [0.0, -11.49, 9.43], [3.98, -11.49, 9.4], [3.99, -9.18, 10.89], [1.97, -12.65, 10.93], [2.0, -10.33, 12.42], [5.96, -10.35, 12.42], [3.98, -11.49, 14.56], [0.0, -11.49, 14.56], [1.99, -12.64, 16.72], [3.98, -9.19, 16.72], [0.0, -13.79, 18.19], [1.99, -10.34, 18.19], [3.98, -11.49, 19.66], [0.0, -11.49, 19.66], [3.98, -9.19, 21.82], [1.99, -12.64, 21.82], [1.99, -10.3, 23.97], [0.04, -13.74, 23.97], [0.02, -11.48, 25.49], [4.03, -11.44, 25.45], [4.01, -9.15, 26.86], [2.04, -12.59, 26.94], [2.09, -10.15, 28.83], [-0.02, -6.91, 7.54], [-1.99, -8.04, 9.43], [1.99, -8.04, 9.4], [2.0, -5.74, 10.89], [-0.02, -9.2, 10.93], [0.01, -6.88, 12.42], [3.97, -6.9, 12.42], [1.99, -8.04, 14.56], [-1.99, -8.04, 14.56], [0.0, -9.19, 16.72], [1.99, -5.74, 16.72], [-1.99, -10.34, 18.19], [0.0, -6.89, 18.19], [1.99, -8.04, 19.66], [-1.99, -8.04, 19.66], [1.99, -5.74, 21.82], [0.0, -9.19, 21.82], [-0.01, -6.86, 24.02], [-1.98, -10.29, 24.0], [-1.97, -8.05, 25.48], [2.02, -8.04, 25.45], [1.97, -5.73, 27.01], [0.01, -9.15, 26.92], [-0.12, -7.0, 29.04], [-2.01, -3.46, 7.54], [-3.98, -4.59, 9.43], [-0.0, -4.6, 9.4], [0.01, -2.29, 10.89], [-2.01, -5.75, 10.93], [-1.98, -3.44, 12.42], [1.98, -3.45, 12.42], [0.0, -4.6, 14.56], [-3.98, -4.6, 14.56], [-1.99, -5.74, 16.72], [0.0, -2.3, 16.72], [-3.98, -6.89, 18.19], [-1.99, -3.45, 18.19], [0.0, -4.6, 19.66], [-3.98, -4.6, 19.66], [0.0, -2.3, 21.82], [-1.99, -5.74, 21.82], [-1.97, -3.45, 24.0], [2.0, -3.43, 24.04], [-3.99, -4.54, 25.47], [0.02, -4.56, 25.46], [-0.02, -2.26, 26.98], [-1.96, -5.7, 26.98], [-2.04, -3.42, 29.03], [3.96, -13.8, 7.54], [1.99, -14.93, 9.43], [5.97, -14.94, 9.4], [5.98, -12.63, 10.89], [3.96, -16.09, 10.93], [3.99, -13.78, 12.42], [7.95, -13.79, 12.42], [5.97, -14.93, 14.56], [1.99, -14.93, 14.56], [3.98, -16.08, 16.72], [5.97, -12.64, 16.72], [1.99, -17.23, 18.19], [3.98, -13.79, 18.19], [5.97, -14.93, 19.66], [1.99, -14.93, 19.66], [5.97, -12.64, 21.82], [3.98, -16.08, 21.82], [3.99, -13.77, 23.96], [-5.94, -3.43, 23.98], [2.0, -14.89, 25.48], [-1.99, -1.08, 25.42], [6.02, -12.6, 26.85], [-3.94, -2.28, 26.9], [4.18, -13.76, 28.79], [-5.23, -4.64, 55.83], [1.6, -15.88, 55.62], [-3.88, -6.79, 55.95], [-4.13, -2.46, 56.4], [1.45, -13.26, 54.64], [-1.29, -2.17, 54.5], [-2.97, -5.62, 54.28], [4.53, -15.08, 54.59], [6.06, -11.74, 53.92], [-0.06, -0.5, 53.11], [-4.01, -6.7, 52.54], [3.76, -16.13, 52.66], [-1.1, -3.32, 52.34], [1.98, -14.63, 51.82], [4.77, -13.06, 51.32], [-3.77, -5.12, 50.75], [6.75, -14.35, 50.7], [-0.92, -4.95, 50.55], [-2.93, -2.14, 49.94], [3.17, -13.26, 49.03], [1.57, -16.65, 48.9], [0.07, -3.72, 48.91], [-4.29, -3.78, 48.78], [4.54, -11.61, 47.87], [6.54, -14.43, 47.26], [-0.71, -4.88, 47.11], [3.7, -14.59, 47.06], [-2.69, -3.58, 46.49], [0.29, -1.86, 45.97], [6.68, -12.87, 45.4], [-3.7, -6.6, 45.35], [3.55, -16.15, 45.21], [1.55, -13.34, 44.59], [-1.31, -2.06, 43.68], [-2.91, -5.45, 43.55], [4.55, -14.92, 43.56], [6.15, -11.54, 43.43], [0.06, -0.41, 42.52], [-3.91, -6.68, 41.91], [3.76, -16.08, 41.76], [-0.78, -3.39, 41.71], [1.79, -14.78, 41.15], [4.77, -13.06, 40.62], [-3.77, -5.12, 40.06], [6.75, -14.35, 40.01], [-0.92, -4.95, 39.86], [-2.93, -2.14, 39.25], [3.17, -13.26, 38.33], [1.57, -16.65, 38.2], [0.07, -3.72, 38.22], [-4.29, -3.78, 38.09], [4.54, -11.61, 37.17], [6.54, -14.43, 36.56], [-0.71, -4.88, 36.41], [3.7, -14.59, 36.36], [-2.82, -3.77, 35.82], [0.18, -1.8, 34.9], [6.79, -12.96, 34.67], [-3.57, -6.48, 34.45], [3.67, -16.13, 34.49], [1.59, -13.52, 34.22], [-1.14, -2.37, 32.68], [-2.87, -5.45, 32.48], [4.84, -15.06, 32.81], [6.23, -11.66, 32.7], [-5.66, -4.0, 32.04], [-3.55, -6.61, 30.7], [3.7, -16.05, 31.1], [1.96, -3.41, 28.02], [2.17, -14.08, 31.5], [1.74, -9.81, 55.83], [0.6, -7.27, 55.62], [3.08, -11.96, 55.95], [2.84, -7.63, 56.4], [0.45, -4.65, 54.64], [-0.29, -10.79, 54.5], [3.99, -10.79, 54.28], [3.53, -6.47, 54.59], [-0.9, -6.57, 53.92], [0.94, -9.11, 53.11], [2.96, -11.87, 52.54], [2.77, -7.51, 52.66], [-0.11, -11.94, 52.34], [0.98, -6.02, 51.82], [-2.19, -7.89, 51.32], [3.2, -10.29, 50.75], [-0.22, -9.18, 50.7], [0.07, -13.57, 50.55], [4.04, -7.31, 49.94], [2.18, -4.64, 49.03], [0.57, -8.03, 48.9], [1.07, -12.34, 48.91], [2.67, -8.95, 48.78], [-2.43, -6.44, 47.87], [-0.43, -9.26, 47.26], [0.28, -13.49, 47.11], [2.7, -5.98, 47.06], [4.27, -8.75, 46.49], [1.29, -10.48, 45.97], [-0.28, -7.7, 45.4], [3.27, -11.77, 45.35], [2.56, -7.54, 45.21], [0.56, -4.72, 44.59], [-0.31, -10.68, 43.68], [4.05, -10.62, 43.55], [-2.41, -9.75, 43.56], [-0.81, -6.37, 43.43], [1.05, -9.03, 42.52], [3.05, -11.85, 41.91], [2.77, -7.46, 41.76], [0.22, -12.01, 41.71], [0.79, -6.17, 41.15], [-2.19, -7.89, 40.62], [3.2, -10.29, 40.06], [-0.22, -9.18, 40.01], [0.07, -13.57, 39.86], [4.04, -7.31, 39.25], [2.18, -4.64, 38.33], [0.57, -8.03, 38.2], [1.07, -12.34, 38.22], [2.67, -8.95, 38.09], [-2.43, -6.44, 37.17], [-0.43, -9.26, 36.56], [0.28, -13.49, 36.41], [2.7, -5.98, 36.36], [4.26, -8.68, 35.77], [1.52, -10.24, 35.31], [-0.68, -7.55, 34.79], [3.31, -11.77, 34.63], [2.34, -7.52, 34.56], [0.67, -4.84, 34.32], [-0.6, -10.68, 33.31], [4.15, -10.68, 32.79], [3.26, -6.45, 32.72], [-0.68, -6.31, 32.57], [0.73, -8.81, 32.44], [3.31, -11.88, 31.07], [2.5, -7.75, 31.12], [1.07, -11.56, 31.9], [0.89, -4.75, 31.56]], "largest_force_eV_per_A": 0.055}, "notes_on_the_results": {"warnings": ["KErS₂'s bare levels, and so the dipole, are those of its partly filled plane, and may be far from a real surface's. So may the line-up, where the crystals hardly bond.", "The joined cell has rearranged, moving an atom of Ag in Ag₃AsS₃ by 4.1 Å, and another search could end elsewhere."]}, "run_times": ["structure search with the learned potential PET-MAD and D3 (236 atoms): 522 s on 16 vCPUs (AMD EPYC).", "r²SCAN+rVV10 potentials and edges of a bulk crystal in our DFT code, 2 runs (4 to 14 atoms): 4 to 33 s each on 16 vCPUs (AMD EPYC).", "HSE06 band edges of a bulk crystal in our DFT code (4 atoms): 20 s on 16 vCPUs (AMD EPYC).", "HSE06 band edges of a bulk crystal in our DFT code (14 atoms): 117 s on 16 vCPUs (AMD EPYC).", "r²SCAN+rVV10 relaxation of a slab in our DFT code, 4 runs (96 to 236 atoms): 207 to 3,661 s each on 16 vCPUs (Intel Xeon).", "r²SCAN+rVV10 single point of a slab in our DFT code (236 atoms): 973 s on 60 vCPUs (Intel Xeon).", "r²SCAN+rVV10 single point of a slab in our DFT code, 2 runs (96 to 140 atoms): 108 to 470 s each on 16 vCPUs (Intel Xeon)."]}